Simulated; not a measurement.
{"series": "Selective deposition: MoCl₅ [molybdenum pentachloride] on a layer of HexSH [hexanethiol] on each surface", "what_changes": "the surface", "about": "These values are gathered from the members' own records, and the series may have further members that aren't given here. A pair of members is compared in the methods that have both. The methods disagree on it if two put it in opposite orders, each by more than any stated margin, and it's otherwise too close to tell if one is within that margin. Signs are counted likewise. A percentage is null where the mean size is within the margin. Agreement between methods doesn't show that they're right.", "quantities": [{"quantity": "the whole precursor's adsorption energy on the full layer, in eV", "methods_and_checks": ["Plane-wave PAW DFT on slabs in the DFT code. Learned potentials proposed the structures, r²SCAN+rVV10 converged them, and any other method is a single point on those. Energies have no zero-point terms. Each member has the fastest of its searched reactions, by transition-state theory at 250 °C and 10 Pa, so the sort can change along the series. A product can fall back until its by-product leaves, or until a further step uses it up, which is assumed to take a second. An H atom that splits off an arriving molecule on a metal is assumed not to return. The layer is one packing in a small periodic cell, on an ideal slab, and a missing molecule repeats in every cell. A real layer has a range of gaps, and boundaries and dirt, and can spread aside to make room. A co-reactant can also change it, as by hydrolysing a silane's remaining ligands. So these numbers don't say whether a real film grows. No barrier in a layer has been checked against a measurement. Forty cases on layers were searched again, from another seed and with twice the effort. In r²SCAN+rVV10, 76 bound states moved by 0.06 eV on average (5% of the binding), and three were lower by 0.2 to 0.9 eV. 126 reactions' tops moved by 0.15 eV (13% of their mean distance from the gas's level): 12 were lower by 0.2 to 1.3 eV, and 14 higher by 0.2 to 1.0. So the fastest rate at 250 °C moved over a hundredfold on 17 of 75 faces. Both searches share their potentials and their rules for sites, and can miss the same path. These are calculated steps on ideal slabs, and no forecast of whether or where a film grows, even where the methods agree. A rule that we built on such steps called 22 of 50 published cases of selective deposition rightly (44%), where always saying “no selectivity” gets 25."], "members": [{"member": "amorphous Al₂O₃ with 7.2 OH per nm²", "r²SCAN+rVV10": -0.55, "rev-vdW-DF2": -0.49, "optB88-vdW": -0.72, "HSE06-D3(BJ)": -0.57}, {"member": "bare Mo(110)", "note": "It's held by a transfer of charge, with no bond, and so this depends on its coverage.", "r²SCAN+rVV10": -1.46, "rev-vdW-DF2": -1.15, "optB88-vdW": -1.34}, {"member": "bare TiN(100)", "note": "It's held by a transfer of charge, with no bond, and so this depends on its coverage.", "r²SCAN+rVV10": -0.84, "rev-vdW-DF2": -0.68, "optB88-vdW": -0.88}, {"member": "bare W(110)", "note": "It's held by a transfer of charge, with no bond, and so this depends on its coverage.", "r²SCAN+rVV10": -1.41, "rev-vdW-DF2": -1.1, "optB88-vdW": -1.28}], "agreement": {"margin": 0.1, "all methods": {"on_each_member's_sign": {"agree": 4, "disagree": 0}, "on_each_pair's_order": {"agree": 5, "disagree": 0, "too_close_to_tell": 1}}, "rev-vdW-DF2 against r²SCAN+rVV10": {"on_each_member's_sign": {"agree": 4, "disagree": 0}, "on_each_pair's_order": {"agree": 5, "disagree": 0, "too_close_to_tell": 1}, "mean_difference": 0.21, "mean_absolute_difference_as_percent_of_the_mean_size": 19.7, "mean_absolute_difference_in_changes_between_members_as_percent_of_their_mean_size": 27.3}, "optB88-vdW against r²SCAN+rVV10": {"on_each_member's_sign": {"agree": 4, "disagree": 0}, "on_each_pair's_order": {"agree": 5, "disagree": 0, "too_close_to_tell": 1}, "mean_difference": 0.01, "mean_absolute_difference_as_percent_of_the_mean_size": 10.8, "mean_absolute_difference_in_changes_between_members_as_percent_of_their_mean_size": 32.1}}}, {"quantity": "the energy of the fastest reaction's top on the full layer, from the reactants, in eV", "methods_and_checks": ["Plane-wave PAW DFT on slabs in the DFT code. Learned potentials proposed the structures, r²SCAN+rVV10 converged them, and any other method is a single point on those. Energies have no zero-point terms. Each member has the fastest of its searched reactions, by transition-state theory at 250 °C and 10 Pa, so the sort can change along the series. A product can fall back until its by-product leaves, or until a further step uses it up, which is assumed to take a second. An H atom that splits off an arriving molecule on a metal is assumed not to return. The layer is one packing in a small periodic cell, on an ideal slab, and a missing molecule repeats in every cell. A real layer has a range of gaps, and boundaries and dirt, and can spread aside to make room. A co-reactant can also change it, as by hydrolysing a silane's remaining ligands. So these numbers don't say whether a real film grows. No barrier in a layer has been checked against a measurement. Forty cases on layers were searched again, from another seed and with twice the effort. In r²SCAN+rVV10, 76 bound states moved by 0.06 eV on average (5% of the binding), and three were lower by 0.2 to 0.9 eV. 126 reactions' tops moved by 0.15 eV (13% of their mean distance from the gas's level): 12 were lower by 0.2 to 1.3 eV, and 14 higher by 0.2 to 1.0. So the fastest rate at 250 °C moved over a hundredfold on 17 of 75 faces. Both searches share their potentials and their rules for sites, and can miss the same path. These are calculated steps on ideal slabs, and no forecast of whether or where a film grows, even where the methods agree. A rule that we built on such steps called 22 of 50 published cases of selective deposition rightly (44%), where always saying “no selectivity” gets 25."], "members": [{"member": "amorphous Al₂O₃ with 7.2 OH per nm²", "note": "[C₆H₁₃S]* + MoCl₅ → Cl* + [C₆H₁₃S]MoCl₄, where the inhibitor's group is in square brackets. Its top is a constrained structure, and no saddle.", "r²SCAN+rVV10": 0.16, "rev-vdW-DF2": 0.36, "optB88-vdW": 0.05, "HSE06-D3(BJ)": 0.18}, {"member": "bare Mo(110)", "note": "[C₆H₁₃S]* + MoCl₅ → Cl* + [C₆H₁₃S]MoCl₄, where the inhibitor's group is in square brackets. Its top is a constrained structure, and no saddle.", "r²SCAN+rVV10": 0.67, "rev-vdW-DF2": 1.58, "optB88-vdW": 1.37}, {"member": "bare TiN(100)", "note": "[C₆H₁₃S]* + MoCl₅ → Cl* + [C₆H₁₃S]MoCl₄, where the inhibitor's group is in square brackets. Its top is a constrained structure, and no saddle.", "r²SCAN+rVV10": 1.66, "rev-vdW-DF2": 2.32, "optB88-vdW": 2.01}, {"member": "bare W(110)", "note": "MoCl₅ → MoCl₄* + Cl*. Its top is a constrained structure, and no saddle. Somewhere on its path inhibitors have moved across the face, with no barrier calculated for that.", "r²SCAN+rVV10": 2.08, "rev-vdW-DF2": 2.91, "optB88-vdW": 2.66}], "agreement": {"margin": 0.1, "all methods": {"on_each_member's_sign": {"agree": 3, "disagree": 0, "too_close_to_tell": 1}, "on_each_pair's_order": {"agree": 6, "disagree": 0}}, "rev-vdW-DF2 against r²SCAN+rVV10": {"on_each_member's_sign": {"agree": 4, "disagree": 0}, "on_each_pair's_order": {"agree": 6, "disagree": 0}, "mean_difference": 0.65, "mean_absolute_difference_as_percent_of_the_mean_size": 56.9, "mean_absolute_difference_in_changes_between_members_as_percent_of_their_mean_size": 34.1}, "optB88-vdW against r²SCAN+rVV10": {"on_each_member's_sign": {"agree": 3, "disagree": 0, "too_close_to_tell": 1}, "on_each_pair's_order": {"agree": 6, "disagree": 0}, "mean_difference": 0.38, "mean_absolute_difference_as_percent_of_the_mean_size": 38.1, "mean_absolute_difference_in_changes_between_members_as_percent_of_their_mean_size": 39.4}}}, {"quantity": "the whole precursor's adsorption energy on the layer with one molecule missing, in eV", "methods_and_checks": ["Plane-wave PAW DFT on slabs in the DFT code. Learned potentials proposed the structures, r²SCAN+rVV10 converged them, and any other method is a single point on those. Energies have no zero-point terms. Each member has the fastest of its searched reactions, by transition-state theory at 250 °C and 10 Pa, so the sort can change along the series. A product can fall back until its by-product leaves, or until a further step uses it up, which is assumed to take a second. An H atom that splits off an arriving molecule on a metal is assumed not to return. The layer is one packing in a small periodic cell, on an ideal slab, and a missing molecule repeats in every cell. A real layer has a range of gaps, and boundaries and dirt, and can spread aside to make room. A co-reactant can also change it, as by hydrolysing a silane's remaining ligands. So these numbers don't say whether a real film grows. No barrier in a layer has been checked against a measurement. Forty cases on layers were searched again, from another seed and with twice the effort. In r²SCAN+rVV10, 76 bound states moved by 0.06 eV on average (5% of the binding), and three were lower by 0.2 to 0.9 eV. 126 reactions' tops moved by 0.15 eV (13% of their mean distance from the gas's level): 12 were lower by 0.2 to 1.3 eV, and 14 higher by 0.2 to 1.0. So the fastest rate at 250 °C moved over a hundredfold on 17 of 75 faces. Both searches share their potentials and their rules for sites, and can miss the same path. These are calculated steps on ideal slabs, and no forecast of whether or where a film grows, even where the methods agree. A rule that we built on such steps called 22 of 50 published cases of selective deposition rightly (44%), where always saying “no selectivity” gets 25."], "members": [{"member": "amorphous Al₂O₃ with 7.2 OH per nm²", "r²SCAN+rVV10": -0.9, "rev-vdW-DF2": -0.71, "optB88-vdW": -1.05, "HSE06-D3(BJ)": -0.91}, {"member": "bare Mo(110)", "note": "It binds more strongly beyond a barrier to its entry. It's held by a transfer of charge, with no bond, and so this depends on its coverage.", "r²SCAN+rVV10": -1.8, "rev-vdW-DF2": -1.43, "optB88-vdW": -1.67}, {"member": "bare TiN(100)", "note": "It's held by a transfer of charge, with no bond, and so this depends on its coverage.", "r²SCAN+rVV10": -1.23, "rev-vdW-DF2": -0.94, "optB88-vdW": -1.25}, {"member": "bare W(110)", "note": "It binds more strongly beyond a barrier to its entry. It's held by a transfer of charge, with no bond, and so this depends on its coverage.", "r²SCAN+rVV10": -1.81, "rev-vdW-DF2": -1.51, "optB88-vdW": -1.8}], "agreement": {"margin": 0.1, "all methods": {"on_each_member's_sign": {"agree": 4, "disagree": 0}, "on_each_pair's_order": {"agree": 5, "disagree": 0, "too_close_to_tell": 1}}, "rev-vdW-DF2 against r²SCAN+rVV10": {"on_each_member's_sign": {"agree": 4, "disagree": 0}, "on_each_pair's_order": {"agree": 5, "disagree": 0, "too_close_to_tell": 1}, "mean_difference": 0.288, "mean_absolute_difference_as_percent_of_the_mean_size": 20.0, "mean_absolute_difference_in_changes_between_members_as_percent_of_their_mean_size": 16.7}, "optB88-vdW against r²SCAN+rVV10": {"on_each_member's_sign": {"agree": 4, "disagree": 0}, "on_each_pair's_order": {"agree": 5, "disagree": 0, "too_close_to_tell": 1}, "mean_difference": -0.0075, "mean_absolute_difference_as_percent_of_the_mean_size": 5.4, "mean_absolute_difference_in_changes_between_members_as_percent_of_their_mean_size": 26.4}}}, {"quantity": "the energy of the fastest reaction's top on the layer with one molecule missing, from the reactants, in eV", "methods_and_checks": ["Plane-wave PAW DFT on slabs in the DFT code. Learned potentials proposed the structures, r²SCAN+rVV10 converged them, and any other method is a single point on those. Energies have no zero-point terms. Each member has the fastest of its searched reactions, by transition-state theory at 250 °C and 10 Pa, so the sort can change along the series. A product can fall back until its by-product leaves, or until a further step uses it up, which is assumed to take a second. An H atom that splits off an arriving molecule on a metal is assumed not to return. The layer is one packing in a small periodic cell, on an ideal slab, and a missing molecule repeats in every cell. A real layer has a range of gaps, and boundaries and dirt, and can spread aside to make room. A co-reactant can also change it, as by hydrolysing a silane's remaining ligands. So these numbers don't say whether a real film grows. No barrier in a layer has been checked against a measurement. Forty cases on layers were searched again, from another seed and with twice the effort. In r²SCAN+rVV10, 76 bound states moved by 0.06 eV on average (5% of the binding), and three were lower by 0.2 to 0.9 eV. 126 reactions' tops moved by 0.15 eV (13% of their mean distance from the gas's level): 12 were lower by 0.2 to 1.3 eV, and 14 higher by 0.2 to 1.0. So the fastest rate at 250 °C moved over a hundredfold on 17 of 75 faces. Both searches share their potentials and their rules for sites, and can miss the same path. These are calculated steps on ideal slabs, and no forecast of whether or where a film grows, even where the methods agree. A rule that we built on such steps called 22 of 50 published cases of selective deposition rightly (44%), where always saying “no selectivity” gets 25."], "members": [{"member": "amorphous Al₂O₃ with 7.2 OH per nm²", "note": "[C₆H₁₃S]* + MoCl₅ → Cl* + [C₆H₁₃S]MoCl₄, where the inhibitor's group is in square brackets. Its top is a constrained structure, and no saddle. Somewhere on its path other bonds changed too, or an inhibitor was pushed up.", "r²SCAN+rVV10": -0.7, "rev-vdW-DF2": -0.6, "optB88-vdW": -0.9, "HSE06-D3(BJ)": -0.82}, {"member": "bare Mo(110)", "note": "MoCl₅ → MoCl₅*, between the inhibitors. Its top is a constrained structure, and no saddle. Somewhere on its path inhibitors have moved across the face, with no barrier calculated for that.", "r²SCAN+rVV10": -1.22, "rev-vdW-DF2": -0.69, "optB88-vdW": -1.01}, {"member": "bare TiN(100)", "note": "MoCl₅ → MoCl₄* + Cl*. Its top is a constrained structure, and no saddle. Somewhere on its path inhibitors have moved across the face, with no barrier calculated for that. Somewhere on its path other bonds changed too, or an inhibitor was pushed up.", "r²SCAN+rVV10": -0.93, "rev-vdW-DF2": -0.31, "optB88-vdW": -0.7}, {"member": "bare W(110)", "note": "MoCl₅ → MoCl₅*, between the inhibitors. Its top is a constrained structure, and no saddle. Somewhere on its path inhibitors have moved across the face, with no barrier calculated for that.", "r²SCAN+rVV10": -0.74, "rev-vdW-DF2": -0.04, "optB88-vdW": -0.44}], "agreement": {"margin": 0.1, "all methods": {"on_each_member's_sign": {"agree": 3, "disagree": 0, "too_close_to_tell": 1}, "on_each_pair's_order": {"agree": 3, "disagree": 1, "too_close_to_tell": 2}}, "rev-vdW-DF2 against r²SCAN+rVV10": {"on_each_member's_sign": {"agree": 3, "disagree": 0, "too_close_to_tell": 1}, "on_each_pair's_order": {"agree": 3, "disagree": 1, "too_close_to_tell": 2}, "mean_difference": 0.488, "mean_absolute_difference_as_percent_of_the_mean_size": 54.3, "mean_absolute_difference_in_changes_between_members_as_percent_of_their_mean_size": 108.0}, "optB88-vdW against r²SCAN+rVV10": {"on_each_member's_sign": {"agree": 4, "disagree": 0}, "on_each_pair's_order": {"agree": 4, "disagree": 1, "too_close_to_tell": 1}, "mean_difference": 0.135, "mean_absolute_difference_as_percent_of_the_mean_size": 26.2, "mean_absolute_difference_in_changes_between_members_as_percent_of_their_mean_size": 86.9}}}]}